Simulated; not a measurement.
{"series": "Ordered monolayers: R = dodecyl; Si(111), with one OH on each top Si atom; 3.13 molecules per nm²", "what_changes": "the head", "about": "These values are gathered from the members' own records, and the series may have further members that aren't given here. A pair of members is compared in the methods that have both. The methods disagree on it if two put it in opposite orders, each by more than any stated margin, and it's otherwise too close to tell if one is within that margin. Signs are counted likewise. A percentage is null where the mean size is within the margin. Agreement between methods doesn't show that they're right.", "quantities": [{"quantity": "the energy of the equation, per molecule, in eV", "methods_and_checks": ["Plane-wave PAW DFT in VASP 6.6.1, at 0 K with no vibrations. rev-vdW-DF2 relaxed the structures, and r²SCAN+rVV10, optB88-vdW and BEEF-vdW are single points on those. These calculations missed our marks against measured monolayers, as their changes of work function are off by 69 to 87%, mostly too negative, and their energies are unchecked. A second, harder search of 55 random layers found a packing over 0.1 eV lower for 3 of them, by up to 0.3 eV (16%). It moved their changes of work function, which depend strongly on the packing, by about 0.14 eV (12%) on average, and by up to 1.6 eV."], "members": [{"member": "O–H* + R–Si(OH)₃ → O–Si(OH)₂R* + H₂O", "rev-vdW-DF2": -1.88, "r²SCAN+rVV10": -1.87, "optB88-vdW": -2.35, "BEEF-vdW": -1.27}, {"member": "O–H* + R–SiMe₂(NMe₂) → O–SiMe₂R* + HNMe₂", "note": "This layer is overcrowded: in rev-vdW-DF2 that of 2.61 per nm², at -1.58 eV a molecule, is lower even per area. One of the face's O has moved by 0.9 Å under the layer, and the values include that change of the face.", "rev-vdW-DF2": -1.28, "r²SCAN+rVV10": -1.32, "optB88-vdW": -1.78, "BEEF-vdW": -0.9}], "agreement": {"margin": 0.1, "all methods": {"on_each_member's_sign": {"agree": 2, "disagree": 0}, "on_each_pair's_order": {"agree": 1, "disagree": 0}}, "r²SCAN+rVV10 against rev-vdW-DF2": {"on_each_member's_sign": {"agree": 2, "disagree": 0}, "on_each_pair's_order": {"agree": 1, "disagree": 0}, "mean_difference": -0.015, "mean_absolute_difference_as_percent_of_the_mean_size": 1.6, "mean_absolute_difference_in_changes_between_members_as_percent_of_their_mean_size": 8.3}, "optB88-vdW against rev-vdW-DF2": {"on_each_member's_sign": {"agree": 2, "disagree": 0}, "on_each_pair's_order": {"agree": 1, "disagree": 0}, "mean_difference": -0.485, "mean_absolute_difference_as_percent_of_the_mean_size": 30.7, "mean_absolute_difference_in_changes_between_members_as_percent_of_their_mean_size": 5.0}, "BEEF-vdW against rev-vdW-DF2": {"on_each_member's_sign": {"agree": 2, "disagree": 0}, "on_each_pair's_order": {"agree": 1, "disagree": 0}, "mean_difference": 0.495, "mean_absolute_difference_as_percent_of_the_mean_size": 31.3, "mean_absolute_difference_in_changes_between_members_as_percent_of_their_mean_size": 38.3}}}, {"quantity": "the change of work function, in eV", "methods_and_checks": ["Plane-wave PAW DFT in VASP 6.6.1, at 0 K with no vibrations. rev-vdW-DF2 relaxed the structures, and r²SCAN+rVV10, optB88-vdW and BEEF-vdW are single points on those. These calculations missed our marks against measured monolayers, as their changes of work function are off by 69 to 87%, mostly too negative, and their energies are unchecked. A second, harder search of 55 random layers found a packing over 0.1 eV lower for 3 of them, by up to 0.3 eV (16%). It moved their changes of work function, which depend strongly on the packing, by about 0.14 eV (12%) on average, and by up to 1.6 eV."], "members": [{"member": "O–H* + R–Si(OH)₃ → O–Si(OH)₂R* + H₂O", "rev-vdW-DF2": 0.41, "r²SCAN+rVV10": 0.45, "optB88-vdW": 0.41, "BEEF-vdW": 0.37}, {"member": "O–H* + R–SiMe₂(NMe₂) → O–SiMe₂R* + HNMe₂", "note": "This layer is overcrowded: in rev-vdW-DF2 that of 2.61 per nm², at -1.58 eV a molecule, is lower even per area. One of the face's O has moved by 0.9 Å under the layer, and the values include that change of the face.", "rev-vdW-DF2": -0.34, "r²SCAN+rVV10": -0.3, "optB88-vdW": -0.34, "BEEF-vdW": -0.37}], "agreement": {"margin": 0.3, "all methods": {"on_each_member's_sign": {"agree": 1, "disagree": 0, "too_close_to_tell": 1}, "on_each_pair's_order": {"agree": 1, "disagree": 0}}, "r²SCAN+rVV10 against rev-vdW-DF2": {"on_each_member's_sign": {"agree": 1, "disagree": 0, "too_close_to_tell": 1}, "on_each_pair's_order": {"agree": 1, "disagree": 0}, "mean_difference": 0.04, "mean_absolute_difference_as_percent_of_the_mean_size": 10.7, "mean_absolute_difference_in_changes_between_members_as_percent_of_their_mean_size": 0.0}, "optB88-vdW against rev-vdW-DF2": {"on_each_member's_sign": {"agree": 2, "disagree": 0}, "on_each_pair's_order": {"agree": 1, "disagree": 0}, "mean_difference": 0.0, "mean_absolute_difference_as_percent_of_the_mean_size": 0.0, "mean_absolute_difference_in_changes_between_members_as_percent_of_their_mean_size": 0.0}, "BEEF-vdW against rev-vdW-DF2": {"on_each_member's_sign": {"agree": 2, "disagree": 0}, "on_each_pair's_order": {"agree": 1, "disagree": 0}, "mean_difference": -0.035, "mean_absolute_difference_as_percent_of_the_mean_size": 9.3, "mean_absolute_difference_in_changes_between_members_as_percent_of_their_mean_size": 1.3}}}]}